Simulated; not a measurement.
{"material": "P-6m2 WN(0001) on Pnma GeS(100)", "family": "metals on semiconductors and insulators", "design": {"substrate": "GeS", "film": "WN", "fit": 1}, "method": "One abrupt interface between two stoichiometric slabs in vacuum, at 0 K, with the film strained to the substrate. Indices are on the axes of each space group's standard setting. Each crystal was relaxed beforehand in r²SCAN+rVV10 in VASP. The learned potential PET-MAD ranked its faces and endings, and with D3 chose the arrangement, and but for magnetic metals and some other magnets set the film's thinning and inner displacements and each slab's far face, which DFT holds as they are. r²SCAN+rVV10 in our DFT code (PAW, 480 eV, dipole correction) relaxed up to 6 Å on each side of the interface, and the same atoms of each slab alone, for up to three pairs of endings. The values are those of the pair with the highest work of separation less the cost of its two cuts, which is the potential's less what the bare slabs gain in DFT. Band edges are those of the unstrained bulk crystals in HSE06, plus any spin–orbit shift from r²SCAN in VASP, lined up by the atoms' potentials in each slab's middle, and followed to the interface along any field there.", "check_against_measurements": {"summary": "The barriers were compared with published measurements on 249 pairs, whatever face was measured and with a pair's two barriers related by its measured gap, and were 0.45 eV off for electrons and 0.53 for holes (root mean square), with the largest misses on wide gaps. Their differences between two substrates under one metal beat predicting none, though for electrons only narrowly without the gaps of over 5 eV, but those between two metals on one substrate didn't: they were 0.44 eV off against 0.38, though 70% of those measured at 0.2 eV or more had the right sign. The works were compared with those of 62 pairs, mostly from liquid drops on ceramics or glass and then raised by 28% (the median by which the solid metals' calculated surface energies exceed their liquids' measured surface tensions), and were 0.76 J/m² too high on average, most of all on nitrides, SiC and diamond, and their differences were worse than predicting none (1.04 against 0.54 J/m²). The dipole is unchecked. Where two metals' barriers were calculated to differ by 0.65 eV or more, the measured difference was typically a third of that, so a ranking of metals is the calculation's, and may not hold in real contacts. The 25 electron barriers that were calculated at 0.6 eV or less, with 1.5 eV or more for holes, were 0.5 eV too low on average. About a fifth of the library was added after this comparison: most of its magnets, ordered alloys and semimetals, every crystal of over 24 atoms, and those with Pr, Nd or a noble gas. Eleven electron barriers with those metals, seven of them Cr's, were then 0.77 eV off, or 0.43 without Cr on BN, which was 2.2 eV too low. Three more were stopped unfinished.", "properties": {"electron barrier": {"bar": "missed, with an error in a change of substrate of 0.63 eV, against a bar of 0.40 and 1.31 for predicting no change", "least_change_taken_as_resolved": "0.65 eV"}, "hole barrier": {"bar": "missed, with an error in a change of substrate of 0.80 eV, against a bar of 0.40 and 1.71 for predicting no change", "least_change_taken_as_resolved": "0.8 eV"}}, "failed": {"a barrier's change between two metals on one substrate": "an error of 0.44 eV, against a bar of 0.40 and 0.38 for predicting no change", "work of separation": "an error in a change of 1.04 J/m², against a bar of 0.45 and 0.54 for predicting no change"}}, "known_limit": "Against measurements of liquid metals on crystals with a gap, this method's works of separation did worse than predicting no change. They are those of ideal, clean faces, and can be many times the measured ones, above all on diamond, SiC and nitrides.", "warnings": ["Nothing tests how far the two crystals would react in time, or whether this interface could be grown. Other faces, endings or oxygen contents can give very different values."], "caution": "Some of these results are doubtful; see the notes after them.", "substrate": {"formula": "GeS", "space_group": "Pnma", "lattice_lengths_A": [10.519, 3.602, 4.409], "face": "(100)", "cells_in_the_ending": 1, "outer_planes_before_relaxing": "GeS, GeS at 2.5 Å", "on_the_relaxed_bare_face": "each element's outermost atom lies at a depth of 0.0 Å for Ge and 0.3 Å for S", "hse06_gap_eV": 1.69, "r2scan_rvv10_gap_without_spin_orbit_coupling_eV": 1.3, "spin_orbit_coupling_included": true, "bare_ionisation_energy_eV": 5.16, "bare_electron_affinity_eV": 3.47}, "film": {"formula": "WN", "space_group": "P-6m2", "lattice_lengths_A": [2.845, 2.845, 2.888], "face": "(0001)", "cells_in_the_ending": 1, "outer_planes_before_relaxing": "W, N at 1.4 Å, W at 2.9 Å", "on_the_relaxed_bare_face": "each element's outermost atom lies at a depth of 0.0 Å for W and 1.4 Å for N", "note": "The lattice lengths are the unstrained crystal's, and the bare levels the strained film's.", "bare_work_function_eV": 5.28}, "fit": "9 cells of WN(0001) on 4 of GeS(100), with [11-20] along [021], in 63.5 Å² and 152 atoms; the film is strained by +3.3% and −2.5% in the plane and −0.2% along its normal", "values": {"electron_barrier_eV": 0.87, "hole_barrier_eV": 0.82, "work_of_separation_J_per_m2": 2.82, "shortest_distance_across_A": 2.31, "interface_dipole_eV": 0.94}, "standard_errors": {}, "definitions": {"electron_barrier_eV": "The substrate's conduction edge less the Fermi level.", "hole_barrier_eV": "The Fermi level less the substrate's valence edge.", "work_of_separation_J_per_m2": "The energy to part the interface into two relaxed slabs, with the film still strained.", "shortest_distance_across_A": "The shortest distance between an atom of the substrate and one of the film.", "interface_dipole_eV": "How far joining raises the film's levels against the substrate's, from where a common vacuum level puts them."}, "search": ["the learned potential PET-MAD, with D3's dispersion, relaxed 32 placings of 2 pairs of endings, and has a work of separation of 2.58 J/m² for this one", "GeS ends, before relaxing and in one cell of its face, in GeS, GeS at 2.5 Å", "WN ends, before relaxing and in one cell of its face, in W, N at 1.4 Å, W at 2.9 Å"], "other_endings": [], "bonding": "shortest distance across 2.31 Å (W–S, the film's atom first); contacts within 1.17 times their covalent radii and 0.7 Å of both atoms' shortest: W–S 12.6 per nm² at 2.31–2.42 Å, W–Ge 15.7 per nm² at 2.50–2.87 Å", "structure": {"cell_A": [[7.204, 4.409, 0.0], [-7.204, 4.409, 0.0], [0.0, 0.0, 50.4]], "symbols": "Ge S S Ge Ge S S Ge Ge S S Ge Ge S S Ge Ge S S Ge Ge S S Ge Ge S S Ge Ge S S Ge Ge S S Ge Ge S S Ge Ge S S Ge Ge S S Ge Ge S S Ge Ge S S Ge Ge S S Ge Ge S S Ge Ge S S Ge Ge S S Ge Ge S S Ge Ge S S Ge N W N W N W N W N W N W N W N W N W N W N W N W N W N W N W N W N W N W N W N W N W N W N W N W N W N W N W N W N W N W N W N W N W N W N W N W", "substrate_atoms": 80, "positions_from_the_learned_potential_A": [[-0.9, 7.06, 7.04], [4.5, 4.25, 7.35], [-0.9, 6.47, 9.38], [-2.7, 4.87, 9.68], [-0.9, 8.24, 12.4], [-2.7, 6.64, 12.7], [-0.9, 4.44, 14.77], [-2.7, 6.03, 15.06], [-0.9, 7.19, 17.66], [4.5, 4.38, 17.96], [-0.9, 6.58, 20.03], [-2.7, 4.99, 20.32], [-0.9, 8.24, 22.92], [-2.7, 6.64, 23.22], [-0.9, 4.44, 25.28], [-2.7, 6.03, 25.58], [-0.89, 7.64, 27.75], [4.53, 4.62, 28.35], [-0.07, 6.72, 31.78], [-1.97, 4.56, 31.48], [2.7, 2.65, 7.04], [0.9, 4.25, 7.35], [2.7, 2.06, 9.38], [-6.3, 4.87, 9.68], [2.7, 3.83, 12.4], [0.9, 2.24, 12.7], [-4.5, 4.44, 14.77], [0.9, 1.63, 15.06], [2.7, 2.78, 17.66], [0.9, 4.38, 17.96], [2.7, 2.17, 20.03], [0.9, 0.58, 20.32], [2.7, 3.83, 22.92], [0.9, 2.24, 23.22], [-4.5, 4.44, 25.28], [0.9, 1.63, 25.58], [2.71, 3.23, 27.75], [0.89, 4.54, 28.42], [-3.11, 6.66, 31.12], [1.66, 2.4, 31.47], [2.7, 7.06, 7.04], [-6.3, 4.25, 7.35], [2.7, 6.47, 9.38], [0.9, 4.87, 9.68], [-4.5, 3.83, 12.4], [0.9, 6.64, 12.7], [2.7, 4.44, 14.77], [0.9, 6.03, 15.06], [-4.5, 2.78, 17.66], [-6.3, 4.38, 17.96], [2.7, 6.58, 20.03], [0.9, 4.99, 20.32], [-4.5, 3.83, 22.92], [0.9, 6.64, 23.22], [2.7, 4.44, 25.28], [0.9, 6.03, 25.58], [-4.53, 3.17, 27.74], [-6.3, 4.54, 28.45], [-4.67, 3.89, 31.77], [2.62, 5.0, 31.44], [-0.9, 2.65, 7.04], [-2.7, 4.25, 7.35], [-0.9, 2.06, 9.38], [4.51, 4.87, 9.68], [-0.9, 3.83, 12.4], [-2.7, 2.24, 12.7], [6.3, 4.44, 14.77], [4.5, 6.03, 15.06], [-0.9, 2.78, 17.66], [-2.7, 4.38, 17.96], [-0.9, 2.17, 20.03], [4.5, 4.99, 20.32], [-0.9, 3.83, 22.92], [-2.7, 2.24, 23.22], [6.3, 4.44, 25.28], [4.5, 6.03, 25.58], [-0.88, 3.17, 27.71], [-2.7, 4.5, 28.36], [-0.84, 2.43, 31.08], [5.32, 4.79, 31.52], [3.32, 6.77, 43.36], [1.67, 6.76, 42.25], [3.24, 6.76, 40.7], [1.61, 6.76, 39.34], [3.23, 6.76, 37.92], [1.62, 6.77, 36.43], [3.26, 6.75, 35.12], [1.76, 6.65, 33.21], [-1.48, 3.83, 43.36], [-3.13, 3.82, 42.25], [-1.56, 3.82, 40.7], [-3.19, 3.82, 39.34], [-1.57, 3.82, 37.93], [-3.17, 3.81, 36.49], [-1.54, 3.8, 35.08], [-3.21, 3.84, 33.69], [0.92, 5.3, 43.36], [-0.73, 5.29, 42.25], [0.84, 5.29, 40.7], [-0.79, 5.29, 39.34], [0.83, 5.29, 37.93], [-0.77, 5.28, 36.49], [0.85, 5.26, 35.16], [-0.71, 5.33, 33.65], [5.72, 5.3, 43.36], [4.07, 5.29, 42.25], [5.64, 5.29, 40.7], [4.01, 5.29, 39.34], [5.64, 5.29, 37.93], [4.04, 5.31, 36.5], [5.68, 5.31, 35.1], [4.01, 5.26, 33.73], [0.92, 2.36, 43.36], [-0.73, 2.35, 42.25], [0.84, 2.35, 40.7], [-0.79, 2.35, 39.34], [0.84, 2.35, 37.93], [-0.77, 2.35, 36.47], [0.82, 2.33, 35.05], [-0.77, 2.33, 33.5], [3.32, 3.83, 43.36], [1.67, 3.82, 42.25], [3.24, 3.82, 40.7], [1.61, 3.82, 39.34], [3.24, 3.82, 37.93], [1.62, 3.81, 36.5], [3.28, 3.79, 35.14], [1.68, 3.84, 33.71], [0.92, 8.24, 43.36], [-0.73, 8.23, 42.25], [0.84, 8.23, 40.7], [-0.79, 8.23, 39.34], [0.83, 8.24, 37.94], [-0.78, 8.24, 36.48], [0.83, 8.27, 35.17], [-0.72, 8.16, 33.6], [-3.88, 5.3, 43.36], [-5.53, 5.29, 42.25], [-3.96, 5.29, 40.7], [-5.59, 5.29, 39.34], [-3.97, 5.29, 37.93], [-5.59, 5.3, 36.48], [-3.94, 5.31, 35.11], [-5.54, 5.24, 33.61], [-1.48, 6.77, 43.36], [-3.13, 6.76, 42.25], [-1.56, 6.76, 40.7], [-3.19, 6.76, 39.34], [-1.56, 6.76, 37.92], [-3.17, 6.75, 36.48], [-1.56, 6.76, 35.09], [-3.17, 6.77, 33.49]], "relaxed_positions_A": [[-0.9, 7.06, 7.04], [4.5, 4.25, 7.35], [-0.9, 6.47, 9.38], [-2.7, 4.87, 9.68], [-0.9, 8.24, 12.4], [-2.7, 6.64, 12.7], [-0.9, 4.44, 14.77], [-2.7, 6.03, 15.06], [-0.9, 7.19, 17.66], [4.5, 4.38, 17.96], [-0.9, 6.58, 20.03], [-2.7, 4.99, 20.32], [-0.9, 8.24, 22.92], [-2.7, 6.64, 23.22], [-0.9, 4.44, 25.28], [-2.7, 6.03, 25.58], [-0.94, 7.58, 27.59], [4.5, 4.61, 28.18], [0.57, 7.21, 31.56], [-0.95, 4.57, 31.2], [2.7, 2.65, 7.04], [0.9, 4.25, 7.35], [2.7, 2.06, 9.38], [-6.3, 4.87, 9.68], [2.7, 3.83, 12.4], [0.9, 2.24, 12.7], [-4.5, 4.44, 14.77], [0.9, 1.63, 15.06], [2.7, 2.78, 17.66], [0.9, 4.38, 17.96], [2.7, 2.17, 20.03], [0.9, 0.58, 20.32], [2.7, 3.83, 22.92], [0.9, 2.24, 23.22], [-4.5, 4.44, 25.28], [0.9, 1.63, 25.58], [2.62, 3.13, 28.27], [0.87, 4.7, 28.3], [-2.28, 7.09, 30.94], [2.58, 3.02, 31.05], [2.7, 7.06, 7.04], [-6.3, 4.25, 7.35], [2.7, 6.47, 9.38], [0.9, 4.87, 9.68], [-4.5, 3.83, 12.4], [0.9, 6.64, 12.7], [2.7, 4.44, 14.77], [0.9, 6.03, 15.06], [-4.5, 2.78, 17.66], [-6.3, 4.38, 17.96], [2.7, 6.58, 20.03], [0.9, 4.99, 20.32], [-4.5, 3.83, 22.92], [0.9, 6.64, 23.22], [2.7, 4.44, 25.28], [0.9, 6.03, 25.58], [-4.51, 3.11, 27.6], [-6.31, 4.42, 28.37], [-4.0, 4.43, 31.51], [3.24, 5.56, 31.19], [-0.9, 2.65, 7.04], [-2.7, 4.25, 7.35], [-0.9, 2.06, 9.38], [4.51, 4.87, 9.68], [-0.9, 3.83, 12.4], [-2.7, 2.24, 12.7], [6.3, 4.44, 14.77], [4.5, 6.03, 15.06], [-0.9, 2.78, 17.66], [-2.7, 4.38, 17.96], [-0.9, 2.17, 20.03], [4.5, 4.99, 20.32], [-0.9, 3.83, 22.92], [-2.7, 2.24, 23.22], [6.3, 4.44, 25.28], [4.5, 6.03, 25.58], [-0.86, 3.23, 27.63], [-2.71, 4.44, 28.36], [-0.06, 2.51, 30.84], [5.72, 4.92, 31.21], [4.04, 7.21, 43.1], [2.39, 7.21, 41.98], [3.96, 7.21, 40.44], [2.33, 7.21, 39.08], [3.95, 7.21, 37.66], [2.33, 7.24, 36.16], [3.96, 7.25, 34.85], [2.42, 7.17, 32.93], [-0.77, 4.27, 43.1], [-2.42, 4.27, 41.98], [-0.84, 4.27, 40.44], [-2.48, 4.27, 39.08], [-0.86, 4.27, 37.66], [-2.46, 4.28, 36.22], [-0.82, 4.24, 34.84], [-2.49, 4.28, 33.39], [1.64, 5.74, 43.1], [-0.01, 5.74, 41.98], [1.56, 5.74, 40.44], [-0.08, 5.74, 39.08], [1.54, 5.74, 37.67], [-0.07, 5.71, 36.22], [1.57, 5.73, 34.89], [-0.01, 5.77, 33.39], [6.44, 5.74, 43.1], [4.79, 5.74, 41.98], [6.36, 5.74, 40.44], [4.73, 5.74, 39.08], [6.35, 5.74, 37.66], [4.74, 5.76, 36.23], [6.39, 5.77, 34.87], [4.7, 5.73, 33.5], [1.64, 2.8, 43.1], [-0.01, 2.8, 41.98], [1.56, 2.8, 40.44], [-0.08, 2.8, 39.08], [1.55, 2.8, 37.65], [-0.06, 2.8, 36.22], [1.52, 2.77, 34.83], [-0.08, 2.74, 33.23], [4.04, 4.27, 43.1], [2.39, 4.27, 41.98], [3.96, 4.27, 40.44], [2.33, 4.27, 39.08], [3.95, 4.27, 37.66], [2.33, 4.27, 36.24], [3.97, 4.23, 34.85], [2.33, 4.25, 33.44], [1.64, 8.68, 43.1], [-0.01, 8.68, 41.98], [1.56, 8.68, 40.44], [-0.08, 8.68, 39.08], [1.55, 8.68, 37.67], [-0.05, 8.7, 36.22], [1.56, 8.71, 34.88], [-0.07, 8.65, 33.39], [-3.17, 5.74, 43.1], [-4.82, 5.74, 41.98], [-3.25, 5.74, 40.44], [-4.88, 5.74, 39.08], [-3.26, 5.73, 37.65], [-4.87, 5.73, 36.21], [-3.22, 5.77, 34.81], [-4.84, 5.75, 33.34], [-0.77, 7.21, 43.1], [-2.42, 7.21, 41.98], [-0.84, 7.21, 40.44], [-2.48, 7.21, 39.08], [-0.84, 7.22, 37.65], [-2.46, 7.21, 36.22], [-0.86, 7.21, 34.81], [-2.46, 7.22, 33.3]], "largest_force_eV_per_A": 0.071}, "notes_on_the_results": {"warnings": ["The joined cell has rearranged, moving an atom of Ge in GeS by 3.0 Å, and another search could end elsewhere.", "The crystals have begun to react or mix, and the values include that. These atoms have lost at least half of their shortest bonds to their own crystal, and are bonded to the other: 1 Ge of GeS (from S to W)."]}, "run_times": ["structure search with the learned potential PET-MAD and D3 (152 atoms): 368 s on 16 vCPUs (AMD EPYC).", "r²SCAN+rVV10 potentials and edges of a bulk crystal in our DFT code (8 atoms): 6 s on 16 vCPUs (Intel Xeon).", "HSE06 band edges of a bulk crystal in our DFT code (8 atoms): 6 s on 16 vCPUs (AMD EPYC).", "r²SCAN+rVV10 relaxation of a slab in our DFT code, 4 runs (72 to 152 atoms): 73 to 1,119 s each on 16 vCPUs (Intel Xeon).", "r²SCAN+rVV10 single point of a slab in our DFT code, 3 runs (72 to 152 atoms): 79 to 476 s each on 16 vCPUs (Intel Xeon)."]}